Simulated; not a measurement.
{"series": "Adsorption of Cl on bare HfO₂", "what_changes": "its form and face", "about": "These values are gathered from the members' own records, and the series may have further members that aren't given here. A pair of members is compared in the methods that have both. The methods disagree on it if two put it in opposite orders, each by more than any stated margin, and it's otherwise too close to tell if one is within that margin. Signs are counted likewise. A percentage is null where the mean size is within the margin. Agreement between methods doesn't show that they're right.", "quantities": [{"quantity": "adsorption energy, in eV", "methods_and_checks": ["Plane-wave PAW DFT, with one adsorbate in a periodic slab's cell. A learned potential proposed the poses, r²SCAN+rVV10 relaxed the best, and the other functionals took its lowest structure, which they relaxed again on metals and left as it was elsewhere, so another form may be lower in them. Each value is for the lowest structure found in which the adsorbate stays whole, counted from the clean slab and the free adsorbate, and is negative for binding. A member that reacted in every start, or in effect in its lowest structure, is missing. Reactions weren't searched for and no barrier was calculated, so a member with no remark on a lower product may be only metastable too. Members can also differ in their cell, as each one's coverage shows, and unlike surfaces in their slab's thickness and in how fully they're ended."], "members": [{"member": "bare monoclinic HfO₂(-111)", "note": "0.8 per nm²; Cl bonded to the surface's Hf at 2.53 Å; its class is unchecked against measurements", "r²SCAN+rVV10": -1.74, "rev-vdW-DF2": -1.5, "RPBE-D3": -1.31, "HSE06-D3": -1.58, "ωB97M-V": -1.51}, {"member": "bare monoclinic HfO₂(001)", "note": "0.9 per nm²; Cl bonded to the surface's Hf at 2.49 Å, with 1 Hf–O bond of the slab opened; counted from a metastable form of the clean slab; its class is unchecked against measurements", "r²SCAN+rVV10": -2.38, "rev-vdW-DF2": -2.09, "RPBE-D3": -1.83, "HSE06-D3": -2.25, "ωB97M-V": -2.02}, {"member": "bare amorphous HfO₂", "note": "0.8 per nm²; Cl bonded to the surface's Hf at 2.52 Å; its class is unchecked against measurements", "r²SCAN+rVV10": -1.86, "rev-vdW-DF2": -1.74, "RPBE-D3": -1.52, "HSE06-D3": -1.71, "ωB97M-V": -1.49}], "agreement": {"margin": 0.05, "all methods": {"on_each_member's_sign": {"agree": 3, "disagree": 0}, "on_each_pair's_order": {"agree": 2, "disagree": 0, "too_close_to_tell": 1}}, "rev-vdW-DF2 against r²SCAN+rVV10": {"on_each_member's_sign": {"agree": 3, "disagree": 0}, "on_each_pair's_order": {"agree": 3, "disagree": 0}, "mean_difference": 0.217, "mean_absolute_difference_as_percent_of_the_mean_size": 10.9, "mean_absolute_difference_in_changes_between_members_as_percent_of_their_mean_size": 26.6}, "RPBE-D3 against r²SCAN+rVV10": {"on_each_member's_sign": {"agree": 3, "disagree": 0}, "on_each_pair's_order": {"agree": 3, "disagree": 0}, "mean_difference": 0.44, "mean_absolute_difference_as_percent_of_the_mean_size": 22.1, "mean_absolute_difference_in_changes_between_members_as_percent_of_their_mean_size": 32.8}, "HSE06-D3 against r²SCAN+rVV10": {"on_each_member's_sign": {"agree": 3, "disagree": 0}, "on_each_pair's_order": {"agree": 3, "disagree": 0}, "mean_difference": 0.147, "mean_absolute_difference_as_percent_of_the_mean_size": 7.4, "mean_absolute_difference_in_changes_between_members_as_percent_of_their_mean_size": 4.7}, "ωB97M-V against r²SCAN+rVV10": {"on_each_member's_sign": {"agree": 3, "disagree": 0}, "on_each_pair's_order": {"agree": 2, "disagree": 0, "too_close_to_tell": 1}, "mean_difference": 0.32, "mean_absolute_difference_as_percent_of_the_mean_size": 16.1, "mean_absolute_difference_in_changes_between_members_as_percent_of_their_mean_size": 21.9}}}]}